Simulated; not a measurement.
{"material": "I-42m Cu₂ZnGeSe₄(001) on F-43m BN(100)", "family": "junctions of semiconductors and insulators", "design": {"substrate": "BN F-43m", "film": "Cu2ZnGeSe4", "fit": 1}, "method": "One abrupt interface between two stoichiometric slabs in vacuum, at 0 K, with the film strained to the substrate. Indices are on the axes of each space group's standard setting. Each crystal was relaxed beforehand in r²SCAN+rVV10 in VASP. The learned potential PET-MAD ranked its faces and endings, and with D3 chose the arrangement, and but for magnetic metals and some other magnets set the film's thinning and inner displacements and each slab's far face, which DFT holds as they are. r²SCAN+rVV10 in our DFT code (PAW, 480 eV, dipole correction) relaxed up to 6 Å on each side of the interface, and the same atoms of each slab alone, for up to three pairs of endings. The values are those of the pair with the highest work of separation less the cost of its two cuts, which is the potential's less what the bare slabs gain in DFT. Band edges are those of the unstrained bulk crystals in HSE06, plus any spin–orbit shift from r²SCAN in VASP, lined up by the atoms' potentials in each slab's middle, and followed to the interface along any field there.", "check_against_measurements": {"summary": "The valence offsets were compared with published measurements on 103 pairs, whatever face was measured, and the conduction offsets on 40, many of them derived from measured gaps. They were 0.91 and 0.93 eV off (root mean square). Half of the valence offsets were within 0.38 eV, but 19 missed by over 1 eV, and the worst by 3.9 eV. Sorted afterwards, those with a face that is said to be made neutral by a partly filled plane, or with a warning of a field, did no better than predicting no change, and those with a gap of over 6 eV were about 1.2 eV off. The work and the dipole are unchecked. About a fifth of the library was added after this comparison: most of its magnets, ordered alloys and semimetals, every crystal of over 24 atoms, and those with Pr, Nd or a noble gas.", "properties": {"valence offset": {"bar": "missed, with a mean error in a change of 0.92 eV, against a bar of 0.35 and 1.76 for predicting no change", "least_change_taken_as_resolved": "0.95 eV"}, "conduction offset": {"bar": "missed, with a mean error in a change of 0.70 eV, against a bar of 0.35 and 1.42 for predicting no change", "least_change_taken_as_resolved": "0.95 eV"}}}, "warnings": ["Nothing tests how far the two crystals would react in time, or whether this interface could be grown. Other faces, endings or oxygen contents can give very different values."], "caution": "Some of these results are doubtful; see the notes after them.", "substrate": {"formula": "BN", "space_group": "F-43m", "lattice_lengths_A": [3.611, 3.611, 3.611], "face": "(100)", "cells_in_the_ending": 2, "outer_planes_before_relaxing": "B, N₂ at 0.9 Å, B₂ at 1.8 Å, N₂ at 2.7 Å", "on_the_relaxed_bare_face": "each element's outermost atom lies at a depth of 0.0 Å for B and 0.4 Å for N", "hse06_gap_eV": 5.79, "r2scan_rvv10_gap_without_spin_orbit_coupling_eV": 4.96, "spin_orbit_coupling_included": false, "bare_ionisation_energy_eV": 6.31, "bare_electron_affinity_eV": 0.52}, "film": {"formula": "Cu2ZnGeSe4", "space_group": "I-42m", "lattice_lengths_A": [5.562, 5.562, 11.136], "face": "(001)", "cells_in_the_ending": 1, "outer_planes_before_relaxing": "Cu, Se₂ at 1.3 Å, ZnGe at 2.8 Å (the cut goes through a plane of Cu₂, and leaves it partly filled, with Cu)", "on_the_relaxed_bare_face": "each element's outermost atom lies at a depth of 0.0 Å for Cu, 0.2 Å for Se, 1.6 Å for Zn and 1.6 Å for Ge", "note": "The lattice lengths are the unstrained crystal's, and the bare levels the strained film's.", "hse06_gap_eV": 0.8, "r2scan_rvv10_gap_without_spin_orbit_coupling_eV": 0.11, "spin_orbit_coupling_included": true, "bare_ionisation_energy_eV": 5.25, "bare_electron_affinity_eV": 4.46}, "fit": "2 cells of Cu₂ZnGeSe₄(001) on 10 of BN(100), with [110] along [02-1], in 65.2 Å² and 224 atoms; the film is strained by +2.6% and +2.6% in the plane and −3.4% along its normal", "values": {"valence_offset_eV": 0.96, "conduction_offset_eV": -4.03, "work_of_separation_J_per_m2": 0.65, "shortest_distance_across_A": 1.99, "interface_dipole_eV": -0.09, "alignment": "straddling (type I), with the lower conduction edge in Cu₂ZnGeSe₄ and the higher valence edge in Cu₂ZnGeSe₄"}, "standard_errors": {}, "definitions": {"valence_offset_eV": "The film's valence edge less the substrate's.", "conduction_offset_eV": "The film's conduction edge less the substrate's.", "work_of_separation_J_per_m2": "The energy to part the interface into two relaxed slabs, with the film still strained.", "shortest_distance_across_A": "The shortest distance between an atom of the substrate and one of the film.", "interface_dipole_eV": "How far joining raises the film's levels against the substrate's, from where a common vacuum level puts them."}, "search": ["the learned potential PET-MAD, with D3's dispersion, relaxed 64 placings of 2 pairs of endings, and has a work of separation of 0.93 J/m² for this one", "BN(100) is made neutral by a partly filled outer plane, and ends, before relaxing and in 2 cells of its face, in B, N₂ at 0.9 Å, B₂ at 1.8 Å, N₂ at 2.7 Å", "Cu₂ZnGeSe₄ ends, before relaxing and in one cell of its face, in Cu, Se₂ at 1.3 Å, ZnGe at 2.8 Å (the cut goes through a plane of Cu₂, and leaves it partly filled, with Cu)"], "other_endings": ["in the same DFT with BN ending in N, B₂ at 0.9 Å, N₂ at 1.8 Å, B₂ at 2.7 Å, which ranks 0.13 J/m² behind: valence offset +4.07 eV, conduction offset −0.93 eV, dipole −0.88 eV and work of separation 0.55 J/m², with a bare ionisation energy of 10.20 eV for BN and Cu–N nearest across (its joined cell's furthest atom, of Cu, moved 0.59 Å; less sure, for states deep in a bare slab's gap)"], "bonding": "shortest distance across 1.99 Å (Cu–N, the film's atom first); contacts within 1.17 times their covalent radii and 0.7 Å of both atoms' shortest: Cu–N 4.6 per nm² at 1.99–2.11 Å, Se–B 4.6 per nm² at 2.01–2.14 Å, Cu–B 1.5 per nm² at 2.04 Å", "structure": {"cell_A": [[-2.553, 7.659, 0.0], [-7.659, -2.553, 0.0], [0.0, 0.0, 50.4]], "symbols": "B N N B B N N B B N N B B N N B B N N B B N N B B N N B B N N B B N N B B N N B B N N B B N N B B N N B B N N B B N N B B N N B B N N B B N N B B N N B B N N B B N N B B N N B B N N B B N N B B N N B B N N B B N N B B N N B B N N B B N N B B N N B B N N B B N N B B N N B B N N B B N N B B N N B B N N B B N N B B N N B Cu Se Se Zn Ge Se Se Cu Cu Se Se Zn Ge Se Se Cu Cu Se Se Zn Ge Se Se Cu Cu Se Se Zn Ge Se Se Cu Cu Se Se Zn Ge Se Se Cu Cu Se Se Zn Ge Se Se Cu Cu Se Se Zn Ge Se Se Cu Cu Se Se Zn Ge Se Se Cu", "substrate_atoms": 160, "positions_from_the_learned_potential_A": [[-5.11, 0.0, 7.66], [-5.11, 3.84, 8.04], [-5.11, 1.27, 8.05], [-6.38, 3.83, 8.95], [-6.38, 1.28, 8.95], [-6.37, 2.55, 9.86], [-3.84, 2.55, 9.86], [-5.11, 0.0, 10.77], [-5.11, 2.55, 10.77], [-5.11, 3.83, 11.66], [-5.11, 1.28, 11.66], [-6.38, 3.83, 12.56], [-6.38, 1.28, 12.56], [-6.38, 2.55, 13.46], [-3.83, 2.55, 13.46], [-5.11, 0.0, 14.36], [-5.11, 2.55, 14.36], [-5.11, 3.83, 15.27], [-5.11, 1.28, 15.27], [-3.83, 1.28, 16.17], [-6.38, 1.28, 16.17], [-6.38, 2.55, 17.07], [-3.83, 2.55, 17.07], [-5.1, -0.0, 17.98], [-5.1, 2.56, 17.98], [-5.11, 3.85, 18.87], [-5.1, 1.26, 18.87], [-3.81, 1.3, 19.83], [-6.38, 1.33, 19.76], [-6.35, 2.55, 20.6], [-3.9, 2.56, 20.69], [-5.15, 2.49, 21.35], [-7.66, 2.55, 7.66], [-5.11, -1.27, 8.04], [-7.66, 3.82, 8.05], [-6.38, -1.28, 8.95], [-8.93, 3.83, 8.95], [-8.92, 5.11, 9.86], [-6.4, 5.11, 9.86], [-7.66, 2.55, 10.77], [-7.66, 5.11, 10.77], [-5.11, -1.28, 11.66], [-7.66, 3.83, 11.66], [-6.38, -1.28, 12.56], [-8.94, 3.83, 12.56], [-8.94, 5.11, 13.46], [-6.38, 5.11, 13.46], [-7.66, 2.55, 14.36], [-7.66, 5.11, 14.36], [-5.11, -1.28, 15.27], [-7.66, 3.83, 15.27], [-6.38, 3.83, 16.17], [-8.94, 3.83, 16.17], [-8.94, 5.11, 17.07], [-6.38, 5.11, 17.07], [-7.66, 2.56, 17.97], [-7.65, 5.11, 17.98], [-5.1, -1.26, 18.88], [-7.66, 3.82, 18.85], [-6.39, 3.84, 19.82], [-8.91, 3.85, 19.79], [-8.88, 5.09, 20.65], [-6.42, 5.1, 20.69], [-7.66, 5.17, 21.37], [-0.0, 0.0, 7.66], [-7.66, 1.29, 8.04], [-7.66, -1.28, 8.05], [-1.28, 3.83, 8.95], [-1.28, 1.28, 8.95], [-1.26, 2.55, 9.86], [-6.4, -0.0, 9.86], [-10.21, 5.11, 10.77], [-7.66, 0.0, 10.77], [-7.66, 1.28, 11.66], [-7.66, -1.28, 11.66], [-1.28, 3.83, 12.56], [-1.28, 1.28, 12.56], [-1.28, 2.55, 13.46], [-6.38, 0.0, 13.46], [-7.66, -2.55, 14.36], [-7.66, 0.0, 14.36], [-7.66, 1.28, 15.27], [-7.66, -1.28, 15.27], [-6.38, -1.28, 16.17], [-1.28, 1.28, 16.17], [-1.28, 2.55, 17.07], [-6.38, 0.0, 17.07], [-10.21, 5.1, 17.96], [-7.65, -0.0, 17.96], [-7.66, 1.29, 18.85], [-7.65, -1.29, 18.85], [-6.37, -1.33, 19.78], [-1.29, 1.24, 19.75], [-1.27, 2.54, 20.64], [-6.41, 0.0, 20.68], [-7.68, -0.01, 21.08], [-2.56, 2.55, 7.66], [-2.55, 6.39, 8.04], [-2.55, 3.82, 8.05], [-3.83, 6.38, 8.95], [-3.83, 3.83, 8.95], [-3.82, 5.11, 9.86], [-8.95, 2.55, 9.86], [-2.55, 2.55, 10.77], [-2.55, 5.11, 10.77], [-2.55, 6.38, 11.66], [-2.55, 3.83, 11.66], [-3.83, 6.38, 12.56], [-3.83, 3.83, 12.56], [-3.83, 5.11, 13.46], [-8.94, 2.55, 13.46], [-2.55, 2.55, 14.36], [-2.55, 5.11, 14.36], [-2.55, 6.38, 15.27], [-2.55, 3.83, 15.27], [-1.28, 3.83, 16.17], [-3.83, 3.83, 16.17], [-3.83, 5.11, 17.07], [-8.94, 2.55, 17.07], [-2.56, 2.55, 17.97], [-2.55, 5.11, 17.98], [-2.55, 6.39, 18.85], [-2.56, 3.81, 18.87], [-1.28, 3.84, 19.76], [-3.86, 3.8, 19.81], [-3.79, 5.12, 20.66], [-8.94, 2.55, 20.64], [-2.52, 5.11, 21.15], [-5.11, 5.11, 7.66], [-2.55, 1.29, 8.04], [-5.11, 6.38, 8.05], [-3.83, 1.28, 8.95], [-3.83, -1.28, 8.95], [-3.82, -0.0, 9.86], [-1.29, -0.0, 9.86], [-5.11, 5.11, 10.77], [-2.55, 0.0, 10.77], [-2.55, 1.28, 11.66], [-5.11, 6.38, 11.66], [-3.83, 1.28, 12.56], [-3.83, -1.28, 12.56], [-3.83, 0.0, 13.46], [-1.28, 0.0, 13.46], [-5.11, 5.11, 14.36], [-2.55, 0.0, 14.36], [-2.55, 1.28, 15.27], [-5.11, 6.38, 15.27], [-3.83, 6.38, 16.17], [-3.83, -1.28, 16.17], [-3.83, 0.0, 17.07], [-1.28, 0.0, 17.07], [-5.11, 5.1, 17.98], [-2.56, -0.0, 17.98], [-2.57, 1.3, 18.86], [-5.11, 6.37, 18.87], [-3.82, 6.41, 19.76], [-6.37, 6.36, 19.83], [-3.75, 0.01, 20.73], [-1.31, 0.01, 20.57], [-2.46, -0.05, 21.37], [-1.71, 1.41, 42.74], [-7.29, -0.37, 42.59], [-8.9, 3.18, 42.59], [-9.37, 5.24, 41.21], [-5.54, 6.51, 41.16], [-3.67, 7.15, 39.75], [-7.41, 5.88, 39.75], [-2.99, 5.24, 38.46], [-1.71, 1.41, 38.46], [-8.74, 3.36, 37.18], [-7.44, -0.55, 37.18], [-5.54, 6.51, 35.78], [-9.37, 5.24, 35.77], [-7.5, 5.86, 34.37], [-3.58, 7.17, 34.37], [-1.71, 1.41, 33.09], [-2.99, 5.24, 33.08], [-7.47, -0.46, 31.8], [-8.72, 3.28, 31.8], [-9.37, 5.23, 30.4], [-5.54, 6.51, 30.4], [-3.67, 7.14, 28.99], [-7.41, 5.89, 28.99], [-2.93, 5.26, 27.65], [-1.67, 1.42, 27.65], [-8.63, 3.47, 26.5], [-7.39, -0.55, 26.34], [-5.94, 6.34, 24.93], [-9.78, 5.04, 24.83], [-7.78, 5.71, 23.42], [-1.98, -0.28, 23.3], [-5.1, 0.17, 22.2], [-6.82, 3.96, 42.74], [-4.74, 4.74, 42.59], [-3.79, 0.62, 42.59], [-4.26, 2.68, 41.21], [-8.09, 1.41, 41.16], [-6.22, 2.04, 39.75], [-2.3, 3.33, 39.75], [-5.54, 0.13, 38.46], [-6.82, 3.96, 38.46], [-3.64, 0.81, 37.18], [-4.89, 4.55, 37.18], [-8.09, 1.4, 35.78], [-4.26, 2.68, 35.77], [-2.39, 3.31, 34.37], [-6.13, 2.06, 34.37], [-6.82, 3.96, 33.09], [-5.54, 0.13, 33.08], [-4.92, 4.64, 31.8], [-3.61, 0.72, 31.8], [-4.26, 2.68, 30.4], [-8.09, 1.41, 30.4], [-6.22, 2.03, 28.99], [-2.3, 3.34, 28.99], [-5.54, 0.14, 27.71], [-6.67, 4.0, 27.75], [-3.65, 0.78, 26.41], [-4.86, 4.58, 26.34], [-8.49, 1.37, 25.43], [-4.16, 2.67, 24.96], [-2.37, 3.48, 23.64], [-5.81, 2.18, 23.33], [-3.7, 5.24, 22.8]], "relaxed_positions_A": [[-5.11, 0.0, 7.66], [-5.11, 3.84, 8.04], [-5.11, 1.27, 8.05], [-6.38, 3.83, 8.95], [-6.38, 1.28, 8.95], [-6.37, 2.55, 9.86], [-3.84, 2.55, 9.86], [-5.11, 0.0, 10.77], [-5.11, 2.55, 10.77], [-5.11, 3.83, 11.66], [-5.11, 1.28, 11.66], [-6.38, 3.83, 12.56], [-6.38, 1.28, 12.56], [-6.38, 2.55, 13.46], [-3.83, 2.55, 13.46], [-5.11, 0.0, 14.36], [-5.11, 2.55, 14.36], [-5.11, 3.83, 15.27], [-5.11, 1.28, 15.27], [-3.83, 1.28, 16.17], [-6.38, 1.28, 16.17], [-6.38, 2.55, 17.07], [-3.83, 2.55, 17.07], [-5.1, -0.0, 17.98], [-5.1, 2.56, 17.98], [-5.11, 3.85, 18.88], [-5.1, 1.26, 18.88], [-3.82, 1.3, 19.83], [-6.38, 1.33, 19.77], [-6.34, 2.55, 20.64], [-3.89, 2.56, 20.72], [-5.15, 2.5, 21.37], [-7.66, 2.55, 7.66], [-5.11, -1.27, 8.04], [-7.66, 3.82, 8.05], [-6.38, -1.28, 8.95], [-8.93, 3.83, 8.95], [-8.92, 5.11, 9.86], [-6.4, 5.11, 9.86], [-7.66, 2.55, 10.77], [-7.66, 5.11, 10.77], [-5.11, -1.28, 11.66], [-7.66, 3.83, 11.66], [-6.38, -1.28, 12.56], [-8.94, 3.83, 12.56], [-8.94, 5.11, 13.46], [-6.38, 5.11, 13.46], [-7.66, 2.55, 14.36], [-7.66, 5.11, 14.36], [-5.11, -1.28, 15.27], [-7.66, 3.83, 15.27], [-6.38, 3.83, 16.17], [-8.94, 3.83, 16.17], [-8.94, 5.11, 17.07], [-6.38, 5.11, 17.07], [-7.66, 2.56, 17.96], [-7.66, 5.1, 17.98], [-5.1, -1.26, 18.89], [-7.66, 3.82, 18.87], [-6.4, 3.84, 19.81], [-8.92, 3.84, 19.78], [-8.89, 5.09, 20.67], [-6.45, 5.1, 20.71], [-7.68, 5.15, 21.4], [-0.0, 0.0, 7.66], [-7.66, 1.29, 8.04], [-7.66, -1.28, 8.05], [-1.28, 3.83, 8.95], [-1.28, 1.28, 8.95], [-1.26, 2.55, 9.86], [-6.4, -0.0, 9.86], [-10.21, 5.11, 10.77], [-7.66, 0.0, 10.77], [-7.66, 1.28, 11.66], [-7.66, -1.28, 11.66], [-1.28, 3.83, 12.56], [-1.28, 1.28, 12.56], [-1.28, 2.55, 13.46], [-6.38, 0.0, 13.46], [-7.66, -2.55, 14.36], [-7.66, 0.0, 14.36], [-7.66, 1.28, 15.27], [-7.66, -1.28, 15.27], [-6.38, -1.28, 16.17], [-1.28, 1.28, 16.17], [-1.28, 2.55, 17.07], [-6.38, 0.0, 17.07], [-10.21, 5.1, 17.96], [-7.66, -0.0, 17.97], [-7.66, 1.29, 18.86], [-7.65, -1.29, 18.86], [-6.38, -1.32, 19.78], [-1.28, 1.25, 19.76], [-1.27, 2.54, 20.66], [-6.41, 0.0, 20.7], [-7.7, -0.01, 21.11], [-2.56, 2.55, 7.66], [-2.55, 6.39, 8.04], [-2.55, 3.82, 8.05], [-3.83, 6.38, 8.95], [-3.83, 3.83, 8.95], [-3.82, 5.11, 9.86], [-8.95, 2.55, 9.86], [-2.55, 2.55, 10.77], [-2.55, 5.11, 10.77], [-2.55, 6.38, 11.66], [-2.55, 3.83, 11.66], [-3.83, 6.38, 12.56], [-3.83, 3.83, 12.56], [-3.83, 5.11, 13.46], [-8.94, 2.55, 13.46], [-2.55, 2.55, 14.36], [-2.55, 5.11, 14.36], [-2.55, 6.38, 15.27], [-2.55, 3.83, 15.27], [-1.28, 3.83, 16.17], [-3.83, 3.83, 16.17], [-3.83, 5.11, 17.07], [-8.94, 2.55, 17.07], [-2.56, 2.55, 17.97], [-2.56, 5.1, 17.97], [-2.55, 6.39, 18.86], [-2.56, 3.82, 18.88], [-1.28, 3.84, 19.77], [-3.85, 3.79, 19.81], [-3.79, 5.12, 20.69], [-8.93, 2.55, 20.66], [-2.51, 5.1, 21.17], [-5.11, 5.11, 7.66], [-2.55, 1.29, 8.04], [-5.11, 6.38, 8.05], [-3.83, 1.28, 8.95], [-3.83, -1.28, 8.95], [-3.82, -0.0, 9.86], [-1.29, -0.0, 9.86], [-5.11, 5.11, 10.77], [-2.55, 0.0, 10.77], [-2.55, 1.28, 11.66], [-5.11, 6.38, 11.66], [-3.83, 1.28, 12.56], [-3.83, -1.28, 12.56], [-3.83, 0.0, 13.46], [-1.28, 0.0, 13.46], [-5.11, 5.11, 14.36], [-2.55, 0.0, 14.36], [-2.55, 1.28, 15.27], [-5.11, 6.38, 15.27], [-3.83, 6.38, 16.17], [-3.83, -1.28, 16.17], [-3.83, 0.0, 17.07], [-1.28, 0.0, 17.07], [-5.11, 5.11, 17.97], [-2.56, 0.0, 17.97], [-2.57, 1.29, 18.87], [-5.11, 6.37, 18.88], [-3.82, 6.41, 19.76], [-6.37, 6.37, 19.83], [-3.74, 0.01, 20.75], [-1.31, 0.01, 20.6], [-2.46, -0.04, 21.4], [-1.7, 1.41, 42.77], [-7.28, -0.36, 42.62], [-8.89, 3.18, 42.62], [-9.36, 5.24, 41.24], [-5.52, 6.52, 41.19], [-3.66, 7.15, 39.78], [-7.4, 5.89, 39.78], [-2.98, 5.24, 38.49], [-1.7, 1.41, 38.49], [-8.73, 3.37, 37.21], [-7.43, -0.55, 37.21], [-5.53, 6.52, 35.81], [-9.36, 5.24, 35.8], [-7.49, 5.87, 34.4], [-3.57, 7.17, 34.4], [-1.7, 1.41, 33.12], [-2.98, 5.24, 33.12], [-7.46, -0.46, 31.83], [-8.71, 3.28, 31.83], [-9.36, 5.24, 30.43], [-5.53, 6.52, 30.43], [-3.66, 7.14, 29.02], [-7.4, 5.9, 29.02], [-2.92, 5.27, 27.7], [-1.64, 1.43, 27.7], [-8.62, 3.47, 26.54], [-7.37, -0.54, 26.39], [-5.93, 6.37, 24.98], [-9.79, 5.04, 24.92], [-7.77, 5.65, 23.48], [-1.95, -0.25, 23.34], [-5.13, 0.07, 22.22], [-6.81, 3.97, 42.77], [-4.73, 4.75, 42.62], [-3.78, 0.63, 42.62], [-4.25, 2.69, 41.24], [-8.08, 1.41, 41.19], [-6.21, 2.05, 39.78], [-2.29, 3.33, 39.78], [-5.53, 0.14, 38.49], [-6.81, 3.97, 38.49], [-3.63, 0.82, 37.21], [-4.88, 4.56, 37.21], [-8.08, 1.41, 35.81], [-4.25, 2.69, 35.8], [-2.38, 3.32, 34.4], [-6.12, 2.07, 34.4], [-6.81, 3.97, 33.12], [-5.53, 0.14, 33.12], [-4.9, 4.65, 31.83], [-3.6, 0.73, 31.83], [-4.25, 2.69, 30.43], [-8.08, 1.41, 30.43], [-6.21, 2.04, 29.02], [-2.29, 3.34, 29.02], [-5.52, 0.15, 27.76], [-6.67, 4.0, 27.79], [-3.62, 0.79, 26.47], [-4.85, 4.59, 26.39], [-8.46, 1.38, 25.42], [-4.13, 2.68, 25.03], [-2.36, 3.48, 23.66], [-5.76, 2.14, 23.37], [-3.73, 5.24, 22.8]], "largest_force_eV_per_A": 0.2}, "notes_on_the_results": {"known_limit": "Our DFT code often warns that a k-mesh, which is shifted off Γ, lacks the crystal's symmetry. For 107 bulk crystals with that warning, the HSE06 gaps were within 0.1 eV of VASP's. Its effect on the slabs is untested. ", "warnings": ["BN's bare levels, and so the dipole, are those of its partly filled plane, and may be far from a real surface's. So may the line-up, where the crystals hardly bond.", "Cu₂ZnGeSe₄'s bare levels, and so the dipole, are those of its partly filled plane, and may be far from a real surface's. So may the line-up, where the crystals hardly bond.", "The joined cell has next to no gap in r²SCAN, so the offsets depend on how the states there are filled."]}, "run_times": ["structure search with the learned potential PET-MAD and D3 (224 atoms): 749 s on 16 vCPUs (Intel Xeon).", "r²SCAN+rVV10 potentials and edges of a bulk crystal in our DFT code, 2 runs (2 to 8 atoms): 5 to 9 s each on 16 vCPUs (AMD EPYC, Intel Xeon).", "HSE06 band edges of a bulk crystal in our DFT code, 2 runs (2 to 8 atoms): 6 to 12 s each on 16 vCPUs (AMD EPYC).", "r²SCAN+rVV10 relaxation of a slab in our DFT code, 5 runs (64 to 224 atoms): 86 to 718 s each on 16 vCPUs (AMD EPYC, Intel Xeon).", "r²SCAN+rVV10 single point of a slab in our DFT code, 5 runs (64 to 224 atoms): 86 to 535 s each on 16 vCPUs (AMD EPYC, Intel Xeon)."]}